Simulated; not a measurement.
{"material": "amorphous Ge₃₈Ga₆S₃₃Se₂₃", "family": "chalcogenide glasses", "design": {"Ge": 38, "As": 0, "Sb": 0, "Si": 0, "Ga": 6, "chalcogens": {"S": 59, "Se": 41}}, "nominal_atomic_percent": {"Ge": 38, "Ga": 6, "S": 33.04, "Se": 22.96}, "method": "One small cell of this glass, which a learned potential quenched from the melt. r²SCAN-D3 in the DFT code relaxed the atoms without spin, in a cell whose volume the potential had set, and HSE06 was run on the result. A gap lies between a cell's highest filled and lowest empty levels at Γ. The gap without tail states leaves about four orbitals per hundred atoms out of each band. The formation energy is from the elements' crystals, with no correction. The quench is many orders of magnitude faster than any real melt's, and the glass has no hydrogen or pores, so a deposited film may be denser or lighter. This composition may crystallise or unmix when it is really melted. In tests r²SCAN-D3 lowered the potential's resting cells by 20 to 75 meV/atom, so the potential's structures are approximate.", "check_against_measurements": "None of these values has been checked against measurements.", "atoms_in_the_cell": {"Ga": 6, "Ge": 30, "S": 26, "Se": 18}, "shows_crystalline_order": false, "formation_energy_ev_per_atom": -0.273, "r2scan_gap_ev": 1.041, "r2scan_gap_without_tail_states_ev": 1.84, "hse06_gap_ev": 1.409, "hse06_gap_without_tail_states_ev": 2.326, "relaxation": {"converged": true, "steps": 17, "energy_change_ev": -2.827, "largest_force_left_ev_per_angstrom": 0.047}, "structure_from_the_learned_potential": {"cubic_cell_side_angstrom": 12.694, "positions_angstrom": {"Ga": [[11.86, 9.678, 4.507], [4.606, 0.907, 10.68], [5.818, 12.351, 5.282], [3.55, 4.02, 8.931], [6.945, 7.143, 0.795], [12.368, 7.656, 1.239]], "Ge": [[10.379, 2.321, 1.439], [4.026, 11.863, 0.926], [11.688, 5.902, 4.736], [2.843, 8.259, 12.248], [8.077, 8.652, 10.657], [9.221, 6.473, 10.712], [2.575, 0.918, 7.531], [2.338, 7.227, 8.397], [8.648, 10.183, 5.724], [1.556, 6.657, 10.67], [10.723, 1.458, 10.283], [11.726, 6.869, 10.441], [11.517, 10.35, 9.753], [2.589, 4.166, 2.715], [2.513, 10.278, 6.365], [4.035, 4.258, 0.583], [0.099, 4.383, 2.864], [4.185, 3.085, 5.525], [0.044, 4.043, 8.619], [8.168, 12.132, 11.041], [0.389, 6.814, 6.799], [8.174, 2.051, 4.333], [9.741, 3.891, 7.088], [4.406, 7.818, 2.756], [5.971, 9.752, 7.373], [5.959, 4.964, 3.831], [10.014, 12.107, 3.247], [7.623, 3.158, 10.715], [1.205, 0.92, 11.979], [5.187, 10.003, 11.634]], "S": [[7.469, 11.797, 6.803], [1.758, 8.499, 1.53], [9.964, 0.862, 4.944], [1.809, 11.708, 0.415], [9.05, 10.394, 9.512], [11.559, 7.751, 8.297], [5.946, 11.791, 10.17], [3.624, 5.837, 3.939], [10.738, 10.315, 6.364], [12.095, 11.418, 3.094], [12.17, 1.79, 8.638], [5.949, 3.938, 1.77], [4.58, 6.782, 0.461], [9.66, 5.734, 5.678], [4.699, 1.018, 6.773], [3.036, 2.219, 3.727], [7.639, 8.38, 6.518], [4.563, 1.297, 0.197], [2.135, 3.143, 7.178], [6.503, 0.844, 3.505], [8.642, 1.239, 9.401], [12.347, 2.151, 2.437], [9.348, 0.351, 1.326], [8.56, 5.744, 0.047], [5.37, 2.731, 9.55], [2.714, 9.492, 8.459]], "Se": [[8.382, 10.389, 3.393], [1.845, 4.197, 10.652], [11.356, 8.795, 11.933], [8.918, 3.692, 2.709], [11.632, 12.303, 11.473], [6.911, 7.252, 3.227], [7.425, 9.511, 0.181], [12.414, 5.36, 0.724], [1.219, 12.256, 6.183], [7.505, 3.108, 6.319], [10.905, 7.798, 3.249], [4.564, 10.275, 5.053], [4.308, 6.025, 7.923], [8.226, 4.997, 9.058], [5.86, 8.263, 9.905], [1.278, 8.612, 5.153], [2.516, 0.072, 9.782], [10.54, 3.23, 11.844]]}}, "structure_relaxed_by_dft": {"cubic_cell_side_angstrom": 12.694, "positions_angstrom": {"Ga": [[11.988, 9.656, 4.454], [4.646, 0.891, 10.684], [6.005, 12.39, 5.312], [3.515, 4.074, 9.113], [6.712, 7.14, 0.78], [12.309, 7.816, 1.201]], "Ge": [[10.458, 2.373, 1.46], [3.849, 11.54, 0.87], [11.648, 5.843, 4.641], [2.741, 8.273, 12.126], [8.06, 8.694, 10.623], [9.263, 6.564, 10.854], [2.765, 0.816, 7.498], [2.08, 7.079, 8.326], [8.774, 10.093, 5.757], [1.285, 6.548, 10.75], [10.763, 1.562, 10.264], [11.588, 6.103, 10.015], [11.613, 10.01, 10.279], [2.799, 4.17, 2.644], [2.54, 10.201, 6.167], [4.308, 4.06, 0.55], [0.28, 4.477, 2.699], [4.234, 3.13, 5.585], [11.74, 4.324, 8.297], [8.259, 12.163, 11.104], [0.089, 6.281, 6.954], [8.505, 2.097, 4.468], [9.486, 4.531, 7.262], [4.139, 7.801, 2.688], [6.015, 9.912, 7.401], [6.052, 5.208, 3.989], [10.163, 12.096, 3.232], [7.617, 3.266, 10.82], [1.309, 0.807, 11.894], [5.205, 10.141, 11.542]], "S": [[7.647, 11.761, 6.811], [1.743, 8.465, 1.496], [10.209, 0.771, 4.982], [1.765, 11.395, 12.62], [9.193, 10.393, 9.63], [11.232, 7.43, 8.196], [6.103, 11.871, 10.101], [3.649, 5.837, 4.003], [10.892, 10.188, 6.358], [12.17, 11.283, 2.906], [12.124, 2.118, 8.608], [6.07, 4.068, 1.951], [4.408, 6.69, 0.463], [9.49, 5.856, 5.457], [4.893, 1.043, 6.824], [2.961, 2.275, 3.871], [7.621, 8.41, 6.61], [4.442, 0.998, 0.204], [2.355, 3.009, 7.308], [6.641, 1.126, 3.697], [8.68, 1.258, 9.49], [12.523, 2.266, 2.246], [9.422, 0.42, 1.386], [8.264, 5.713, 12.665], [5.357, 2.791, 9.677], [2.559, 9.333, 8.263]], "Se": [[8.481, 10.414, 3.426], [1.984, 4.269, 10.905], [10.841, 8.988, 12.405], [9.264, 3.806, 2.922], [11.661, 12.418, 11.421], [6.787, 7.499, 3.117], [7.345, 9.484, 0.118], [12.261, 5.507, 0.677], [1.37, 12.27, 6.074], [7.87, 2.918, 6.589], [10.95, 7.782, 3.275], [4.656, 10.378, 4.928], [4.157, 6.011, 7.904], [7.947, 5.244, 9.118], [5.818, 8.342, 9.925], [1.439, 8.646, 4.831], [2.636, 12.59, 9.68], [10.507, 3.305, 11.862]]}}, "run_times": ["a learned potential's quench at 0.5 K/ps in LAMMPS, 4 melts to a run, 4 runs (400 to 402 atoms): 5,203 to 5,477 s each on 4 vCPUs (Intel Xeon).", "a learned potential's quench of 6 small cells in LAMMPS (78 atoms): 190 s on 4 vCPUs (Intel Xeon).", "r²SCAN-D3 relaxation, 6 runs (78 to 81 atoms): 93 to 429 s each on 16 vCPUs (AMD EPYC, Intel Xeon).", "r²SCAN-D3 single point, 6 runs (78 to 81 atoms): 9 to 33 s each on 16 vCPUs (AMD EPYC, Intel Xeon).", "HSE06 single point, 6 runs (78 to 81 atoms): 33 to 59 s each on 16 vCPUs (AMD EPYC, Intel Xeon)."]}